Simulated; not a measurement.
{"formula": "Y3CmV4O16", "space_group": "C222", "property": "Bader charges", "method": {"name": "r²SCAN, with Bader's analysis of the density", "program": "our DFT code", "known_error": "In our tests on over 100 crystals, our DFT code's and VASP's mean charges of an element differed by 0.01 e in the median, and by about 0.3 e at most, in perchlorates, where our DFT code's match a calculation with all the electrons."}, "notes": ["A Bader charge is not an oxidation state: in a salt it's usually smaller, and in an alloy it also counts how the atoms share the space.", "Our own script averages the atoms' charges, and gives any maximum of the density on a bond between two like atoms of a non-metal or metalloid to those atoms.", "The values leave out spin–orbit coupling.", "The remaining notes are on the crystal's structure and ground state.", "Nearly all the compounds of Cm from which the hull is built are copies of like elements' compounds, so a missing competing phase is likelier than usual.", "The gap in r²SCAN is typically 20 to 30% too narrow, by our tests.", "With spin–orbit coupling a gap in r²SCAN is usually too narrow, so it needn't be nearer the real one than the gap without.", "r²SCAN can choose the wrong magnetic order, or give one to a crystal that really has none."], "caution": "The crystal's structure or ground state is in some doubt; see the notes after the results.", "structure": {"cell": {"a": 6.316, "b": 10.136, "c": 10.149}, "sites": [["Y", "2a", 0, 0, 0], ["Y", "4k", 0.25, 0.25, 0.2475], ["Cm", "2c", 0.5, 0, 0.5], ["V", "2b", 0, 0.5, 0], ["V", "2d", 0, 0, 0.5], ["V", "4k", 0.25, 0.25, 0.755], ["O", "8l", 0.0758, 0.3401, 0.6634], ["O", "8l", 0.0762, 0.1578, 0.8453], ["O", "8l", 0.1691, 0.0931, 0.4071], ["O", "8l", 0.1728, 0.4084, 0.0917]], "relaxed_in": "r²SCAN", "starting_structure": "a guess, made by putting other elements into another crystal's structure, with its cell estimated from like compounds, by learned potentials and a fit to DFT's volumes"}, "values": {"mean_charges_e": {"Y": 2.32, "Cm": 2.23, "V": 2.27, "O": -1.14}, "mean_basin_volumes_Å3": {"Y": 12.1, "Cm": 16.1, "V": 7.4, "O": 15.2}}, "ground_state": {"method": "r²SCAN", "program": "our DFT code", "energy_above_hull_meV_per_atom": 2, "magnetic_order": "ferromagnetic", "kind_of_order_is_decided_in_this_method": false}, "notes_on_the_results": {"notes": ["The remaining notes are on the crystal's structure and ground state.", "The magnetic order is undecided, since the lowest states are too close to rank with confidence.", "The gap depends on the order: in r²SCAN and on the same k-points, another state, with opposed spins and no net moment, has a gap that is 0.09 eV wider."]}, "run_times": {"this_property": ["Our DFT code, r²SCAN single point with Bader charges (24 atoms, 144 k-points, spin-polarised): 1.9 min on 16 vCPUs (Intel Xeon)."]}}